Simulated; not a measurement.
{"step": "CF3C(O)O* → CF3CO* + O*", "face": "Rh(211)", "method": "r²SCAN+rVV10 single points in two plane-wave PAW programs, our DFT code and VASP 6.6.1 (at 600 eV, mostly on its GW or hard potentials, with real-space projectors and from a rough start in RPBE), on a saddle and the minima on its two sides, as rev-vdW-DF2 made them from a learned potential's path. They share the slab of 72 atoms, the k-mesh and the smearing. Both values are without spin, so that they can be compared. rev-vdW-DF2 found no moment at the saddle, though r²SCAN may have a lower, magnetic state. The minima needn't be the lowest states of the reactants and products, and a star marks what is adsorbed. This tests the programs, and says nothing of the functional's own error.", "bonded": {"before": "O to 2 Rh; C to 1 Rh; O to 1 Rh", "top": "O to 1 Rh; C to 1 Rh; O to 3 Rh", "after": "O to 1 Rh; C to 1 Rh; O to 3 Rh"}, "top_above_the_minimum_before_it_eV": {"our DFT code": 0.41, "VASP": 0.405, "difference": "0.005 eV, 1.2% of their mean size"}, "top_above_the_minimum_after_it_eV": {"our DFT code": 0.553, "VASP": 0.551, "difference": "0.002 eV, 0.4% of their mean size"}, "run_times": ["r²SCAN+rVV10 single point on a slab in our DFT code, with a search for lower electronic states, 3 runs (79 atoms): 153 to 270 s each on 16 vCPUs (AMD EPYC)."]}